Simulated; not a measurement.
{"series": "Defects between the sites in monoclinic HfO2, at the charge 0", "what_changes": "the guest", "about": "These values are gathered from the members' own records, and the series may have further members that aren't given here. A pair of members is compared in the methods that have both. The methods disagree on it if two put it in opposite orders, each by more than any stated margin, and it's otherwise too close to tell if one is within that margin. Signs are counted likewise. A percentage is null where the mean size is within the margin. Agreement between methods doesn't show that they're right.", "quantities": [{"quantity": "the relaxation volume, in Å³", "methods_and_checks": ["Plane-wave PAW DFT, from supercells' stresses, with each method on its own lattice. Against measurements, and as a share of their mean size, HSE06 missed the volumes of 12 dopants in Si, Ge, GaAs and diamond by 20% on average, the pressure shifts of 16 levels in Si, Ge, GaAs and InP by 19%, and the traceless dipoles of 6 defects in Si and diamond by 26%, with every clear sign right. Most of those levels' shifts are largely the band's own. No other host was checked, and so no oxide or nitride."], "members": [{"member": "an interstitial Mo", "HSE06": 14.5, "DD-r²SCAN": 17.2, "r²SCAN": 17.2}, {"member": "an interstitial Ni", "HSE06": 4.7, "DD-r²SCAN": 5.0, "r²SCAN": 5.3}, {"member": "an interstitial O", "HSE06": 3.2, "DD-r²SCAN": 3.1, "r²SCAN": 3.2}, {"member": "an interstitial Ru", "HSE06": 10.0, "DD-r²SCAN": 11.6, "r²SCAN": 11.8}, {"member": "an interstitial Ta", "HSE06": 12.8, "DD-r²SCAN": 14.3, "r²SCAN": 14.4}, {"member": "an interstitial W", "HSE06": 12.0, "DD-r²SCAN": 13.7, "r²SCAN": 13.8}], "agreement": {"margin": 0.7, "all methods": {"on_each_member's_sign": {"agree": 6, "disagree": 0}, "on_each_pair's_order": {"agree": 14, "disagree": 0, "too_close_to_tell": 1}}, "DD-r²SCAN against HSE06": {"on_each_member's_sign": {"agree": 6, "disagree": 0}, "on_each_pair's_order": {"agree": 14, "disagree": 0, "too_close_to_tell": 1}, "mean_difference": 1.28, "mean_absolute_difference_as_percent_of_the_mean_size": 13.8, "mean_absolute_difference_in_changes_between_members_as_percent_of_their_mean_size": 22.1}, "r²SCAN against HSE06": {"on_each_member's_sign": {"agree": 6, "disagree": 0}, "on_each_pair's_order": {"agree": 14, "disagree": 0, "too_close_to_tell": 1}, "mean_difference": 1.42, "mean_absolute_difference_as_percent_of_the_mean_size": 14.9, "mean_absolute_difference_in_changes_between_members_as_percent_of_their_mean_size": 20.9}}}]}